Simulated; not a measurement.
{"material": "P-6m2 InSe(0001) on P-3m1 HfS₂(0001)", "family": "junctions of semiconductors and insulators", "design": {"substrate": "HfS2", "film": "InSe P-6m2", "fit": 1}, "method": "One abrupt interface between two stoichiometric slabs in vacuum, at 0 K, with the film strained to the substrate. Indices are on the axes of each space group's standard setting. Each crystal was relaxed beforehand in r²SCAN+rVV10 in VASP. The learned potential PET-MAD ranked its faces and endings, and with D3 chose the arrangement, and but for magnetic metals and some other magnets set the film's thinning and inner displacements and each slab's far face, which DFT holds as they are. r²SCAN+rVV10 in our DFT code (PAW, 480 eV, dipole correction) relaxed up to 6 Å on each side of the interface, and the same atoms of each slab alone, for up to three pairs of endings. The values are those of the pair with the highest work of separation less the cost of its two cuts, which is the potential's less what the bare slabs gain in DFT. Band edges are those of the unstrained bulk crystals in HSE06, plus any spin–orbit shift from r²SCAN in VASP, lined up by the atoms' potentials in each slab's middle, and followed to the interface along any field there.", "check_against_measurements": {"summary": "The valence offsets were compared with published measurements on 103 pairs, whatever face was measured, and the conduction offsets on 40, many of them derived from measured gaps. They were 0.91 and 0.93 eV off (root mean square). Half of the valence offsets were within 0.38 eV, but 19 missed by over 1 eV, and the worst by 3.9 eV. Sorted afterwards, those with a face that is said to be made neutral by a partly filled plane, or with a warning of a field, did no better than predicting no change, and those with a gap of over 6 eV were about 1.2 eV off. The work and the dipole are unchecked. About a fifth of the library was added after this comparison: most of its magnets, ordered alloys and semimetals, every crystal of over 24 atoms, and those with Pr, Nd or a noble gas.", "properties": {"valence offset": {"bar": "missed, with a mean error in a change of 0.92 eV, against a bar of 0.35 and 1.76 for predicting no change", "least_change_taken_as_resolved": "0.95 eV"}, "conduction offset": {"bar": "missed, with a mean error in a change of 0.70 eV, against a bar of 0.35 and 1.42 for predicting no change", "least_change_taken_as_resolved": "0.95 eV"}}}, "warnings": ["Nothing tests how far the two crystals would react in time, or whether this interface could be grown. Other faces, endings or oxygen contents can give very different values."], "substrate": {"formula": "HfS2", "space_group": "P-3m1", "lattice_lengths_A": [3.63, 3.63, 5.885], "face": "(0001)", "cells_in_the_ending": 1, "outer_planes_before_relaxing": "S, Hf at 1.4 Å, S at 2.9 Å", "on_the_relaxed_bare_face": "each element's outermost atom lies at a depth of 0.0 Å for S and 1.4 Å for Hf", "hse06_gap_eV": 1.85, "r2scan_rvv10_gap_without_spin_orbit_coupling_eV": 1.33, "spin_orbit_coupling_included": true, "bare_ionisation_energy_eV": 6.81, "bare_electron_affinity_eV": 4.96}, "film": {"formula": "InSe", "space_group": "P-6m2", "lattice_lengths_A": [4.026, 4.026, 16.891], "face": "(0001)", "cells_in_the_ending": 1, "outer_planes_before_relaxing": "Se, In at 1.3 Å", "on_the_relaxed_bare_face": "each element's outermost atom lies at a depth of 0.0 Å for Se and 1.2 Å for In", "note": "The lattice lengths are the unstrained crystal's, and the bare levels the strained film's.", "hse06_gap_eV": 1.1, "r2scan_rvv10_gap_without_spin_orbit_coupling_eV": 0.79, "spin_orbit_coupling_included": true, "bare_ionisation_energy_eV": 5.73, "bare_electron_affinity_eV": 4.63}, "fit": "3 cells of InSe(0001) on 4 of HfS₂(0001), with [1-100] along [11-20], in 45.6 Å² and 96 atoms; the film is strained by +4.1% and +4.1% in the plane and −2.9% along its normal", "values": {"valence_offset_eV": 1.06, "conduction_offset_eV": 0.32, "work_of_separation_J_per_m2": 0.22, "shortest_distance_across_A": 3.49, "interface_dipole_eV": -0.01, "alignment": "staggered (type II), with the lower conduction edge in HfS₂ and the higher valence edge in InSe"}, "standard_errors": {}, "definitions": {"valence_offset_eV": "The film's valence edge less the substrate's.", "conduction_offset_eV": "The film's conduction edge less the substrate's.", "work_of_separation_J_per_m2": "The energy to part the interface into two relaxed slabs, with the film still strained.", "shortest_distance_across_A": "The shortest distance between an atom of the substrate and one of the film.", "interface_dipole_eV": "How far joining raises the film's levels against the substrate's, from where a common vacuum level puts them."}, "search": ["the learned potential PET-MAD, with D3's dispersion, relaxed 32 placings, and has a work of separation of 0.25 J/m² for this one", "HfS₂ ends, before relaxing and in one cell of its face, in S, Hf at 1.4 Å, S at 2.9 Å", "InSe ends, before relaxing and in one cell of its face, in Se, In at 1.3 Å"], "other_endings": [], "bonding": "shortest distance across 3.49 Å (Se–S, the film's atom first); contacts within 1.17 times their covalent radii and 0.7 Å of both atoms' shortest: none", "structure": {"cell_A": [[7.26, 0.0, 0.0], [-3.63, 6.287, 0.0], [0.0, 0.0, 67.2]], "symbols": "S Hf S S Hf S S Hf S S Hf S S Hf S S Hf S S Hf S S Hf S S Hf S S Hf S S Hf S S Hf S S Hf S S Hf S S Hf S S Hf S Se In In Se Se In In Se Se In In Se Se In In Se Se In In Se Se In In Se Se In In Se Se In In Se Se In In Se Se In In Se Se In In Se Se In In Se", "substrate_atoms": 48, "positions_from_the_learned_potential_A": [[1.81, 1.04, 6.83], [3.62, 6.27, 8.26], [-0.0, 2.09, 9.7], [1.81, 1.05, 12.71], [0.0, 0.0, 14.15], [-0.0, 2.1, 15.58], [1.81, 1.05, 18.6], [0.0, 0.0, 20.03], [-0.0, 2.1, 21.47], [1.82, 1.07, 24.48], [0.0, 0.01, 25.91], [-0.0, 2.12, 27.35], [-0.0, 4.18, 6.83], [5.44, 3.13, 8.26], [-1.82, 5.23, 9.7], [-0.0, 4.19, 12.71], [5.44, 3.14, 14.15], [-1.81, 5.24, 15.58], [-0.0, 4.19, 18.6], [5.44, 3.14, 20.03], [-1.81, 5.24, 21.47], [0.01, 4.21, 24.48], [-1.81, 3.16, 25.91], [-1.8, 5.27, 27.34], [5.44, 1.04, 6.83], [-0.01, 6.27, 8.26], [3.63, 2.09, 9.7], [5.44, 1.05, 12.71], [3.63, 0.0, 14.15], [3.63, 2.1, 15.58], [5.44, 1.05, 18.6], [3.63, 0.0, 20.03], [3.63, 2.1, 21.47], [5.45, 1.07, 24.48], [3.64, 0.02, 25.9], [3.64, 2.11, 27.36], [3.63, 4.18, 6.83], [1.81, 3.13, 8.26], [1.81, 5.23, 9.7], [3.63, 4.19, 12.71], [1.81, 3.14, 14.15], [1.81, 5.24, 15.58], [3.63, 4.19, 18.6], [1.81, 3.14, 20.03], [1.81, 5.24, 21.47], [3.63, 4.21, 24.48], [1.82, 3.15, 25.92], [1.82, 5.25, 27.34], [3.81, 2.25, 60.37], [2.6, 0.15, 59.19], [2.6, 0.16, 56.39], [3.81, 2.26, 55.22], [1.38, 2.25, 52.16], [3.8, 2.25, 50.99], [3.81, 2.26, 48.19], [1.39, 2.26, 47.02], [3.8, 2.25, 43.97], [2.59, 0.15, 42.79], [2.6, 0.16, 40.0], [3.81, 2.26, 38.82], [1.38, 2.25, 35.77], [3.8, 2.25, 34.6], [3.8, 2.24, 31.81], [1.4, 2.25, 30.62], [0.18, 4.34, 60.37], [-1.03, 2.25, 59.19], [-1.03, 2.26, 56.39], [0.18, 4.35, 55.22], [-2.25, 4.35, 52.16], [0.17, 4.35, 50.99], [0.18, 4.35, 48.19], [-2.24, 4.35, 47.02], [0.17, 4.35, 43.97], [-1.04, 2.25, 42.79], [-1.03, 2.26, 40.0], [0.18, 4.35, 38.82], [-2.25, 4.35, 35.77], [0.17, 4.35, 34.59], [0.18, 4.34, 31.78], [-2.26, 4.33, 30.65], [0.18, 0.15, 60.37], [2.6, 4.35, 59.19], [2.6, 4.35, 56.39], [0.18, 0.16, 55.22], [5.01, 0.16, 52.16], [0.17, 0.16, 50.99], [0.18, 0.16, 48.19], [5.02, 0.16, 47.02], [0.17, 0.15, 43.97], [2.59, 4.35, 42.79], [2.6, 4.35, 40.0], [0.18, 0.16, 38.82], [5.01, 0.16, 35.77], [0.17, 0.16, 34.59], [0.17, 0.16, 31.78], [5.01, 0.16, 30.63]], "relaxed_positions_A": [[1.81, 1.04, 6.83], [3.62, 6.27, 8.26], [-0.0, 2.09, 9.7], [1.81, 1.05, 12.71], [0.0, 0.0, 14.15], [0.0, 2.1, 15.58], [1.81, 1.05, 18.6], [0.0, 0.0, 20.03], [0.0, 2.1, 21.47], [1.82, 1.07, 24.46], [0.01, 0.01, 25.9], [-0.0, 2.11, 27.34], [-0.0, 4.18, 6.83], [5.44, 3.13, 8.26], [-1.82, 5.23, 9.7], [0.0, 4.19, 12.71], [5.44, 3.14, 14.15], [-1.81, 5.24, 15.58], [0.0, 4.19, 18.6], [5.44, 3.14, 20.03], [-1.81, 5.24, 21.47], [0.01, 4.2, 24.47], [-1.81, 3.16, 25.9], [-1.81, 5.26, 27.33], [5.44, 1.04, 6.83], [-0.01, 6.27, 8.26], [3.63, 2.09, 9.7], [5.44, 1.05, 12.71], [3.63, 0.0, 14.15], [3.63, 2.1, 15.58], [5.44, 1.05, 18.6], [3.63, 0.0, 20.03], [3.63, 2.1, 21.47], [5.45, 1.07, 24.46], [3.64, 0.02, 25.9], [3.64, 2.11, 27.35], [3.63, 4.18, 6.83], [1.81, 3.13, 8.26], [1.81, 5.23, 9.7], [3.63, 4.19, 12.71], [1.81, 3.14, 14.15], [1.81, 5.24, 15.58], [3.63, 4.19, 18.6], [1.81, 3.14, 20.03], [1.81, 5.24, 21.47], [3.63, 4.2, 24.46], [1.82, 3.16, 25.9], [1.83, 5.25, 27.33], [3.81, 2.25, 60.38], [2.6, 0.15, 59.2], [2.6, 0.16, 56.4], [3.81, 2.25, 55.23], [1.38, 2.25, 52.17], [3.8, 2.25, 51.0], [3.81, 2.26, 48.2], [1.39, 2.26, 47.03], [3.81, 2.25, 43.98], [2.6, 0.15, 42.8], [2.6, 0.16, 40.01], [3.81, 2.25, 38.83], [1.38, 2.25, 35.78], [3.8, 2.25, 34.62], [3.8, 2.25, 31.83], [1.4, 2.25, 30.64], [0.18, 4.34, 60.38], [-1.03, 2.25, 59.2], [-1.03, 2.25, 56.4], [0.18, 4.35, 55.23], [-2.25, 4.35, 52.17], [0.17, 4.35, 51.0], [0.18, 4.35, 48.2], [-2.24, 4.35, 47.03], [0.18, 4.34, 43.98], [-1.03, 2.25, 42.8], [-1.03, 2.25, 40.01], [0.18, 4.35, 38.83], [-2.25, 4.35, 35.78], [0.18, 4.35, 34.61], [0.18, 4.35, 31.81], [-2.25, 4.33, 30.67], [0.18, 0.15, 60.38], [2.6, 4.34, 59.2], [2.6, 4.35, 56.4], [0.18, 0.16, 55.23], [5.01, 0.16, 52.17], [0.17, 0.15, 51.0], [0.18, 0.16, 48.2], [5.02, 0.16, 47.03], [0.18, 0.15, 43.98], [2.6, 4.34, 42.8], [2.6, 4.35, 40.01], [0.18, 0.16, 38.83], [5.01, 0.16, 35.78], [0.17, 0.16, 34.61], [0.17, 0.16, 31.81], [5.01, 0.17, 30.65]], "largest_force_eV_per_A": 0.012}, "run_times": ["structure search with the learned potential PET-MAD and D3 (96 atoms): 102 s on 16 vCPUs (AMD EPYC).", "r²SCAN+rVV10 potentials and edges of a bulk crystal in our DFT code, 2 runs (3 to 8 atoms): 5 to 7 s each on 16 vCPUs (AMD EPYC).", "HSE06 band edges of a bulk crystal in our DFT code, 2 runs (3 to 8 atoms): 8 to 10 s each on 16 vCPUs (AMD EPYC).", "r²SCAN+rVV10 relaxation of a slab in our DFT code, 3 runs (48 to 96 atoms): 23 to 632 s each on 16 vCPUs (AMD EPYC, Intel Xeon).", "r²SCAN+rVV10 single point of a slab in our DFT code, 3 runs (48 to 96 atoms): 16 to 195 s each on 16 vCPUs (AMD EPYC, Intel Xeon)."]}